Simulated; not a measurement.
{"material": "I4/mmm Ba₂HfS₄(001) on P2₁ HfZrO₄(001) [ferroelectric hafnia (100)]", "family": "junctions of semiconductors and insulators", "design": {"substrate": "HfZrO4 P2_1", "film": "Ba2HfS4", "fit": 1}, "method": "One abrupt interface between two stoichiometric slabs in vacuum, at 0 K, with the film strained to the substrate. Indices are on the axes of each space group's standard setting. Each crystal was relaxed beforehand in r²SCAN+rVV10 in VASP. The learned potential PET-MAD ranked its faces and endings, and with D3 chose the arrangement, and but for magnetic metals and some other magnets set the film's thinning and inner displacements and each slab's far face, which DFT holds as they are. r²SCAN+rVV10 in our DFT code (PAW, 480 eV, dipole correction) relaxed up to 6 Å on each side of the interface, and the same atoms of each slab alone, for up to three pairs of endings. The values are those of the pair with the highest work of separation less the cost of its two cuts, which is the potential's less what the bare slabs gain in DFT. Band edges are those of the unstrained bulk crystals in HSE06, plus any spin–orbit shift from r²SCAN in VASP, lined up by the atoms' potentials in each slab's middle, and followed to the interface along any field there.", "check_against_measurements": {"summary": "The valence offsets were compared with published measurements on 103 pairs, whatever face was measured, and the conduction offsets on 40, many of them derived from measured gaps. They were 0.91 and 0.93 eV off (root mean square). Half of the valence offsets were within 0.38 eV, but 19 missed by over 1 eV, and the worst by 3.9 eV. Sorted afterwards, those with a face that is said to be made neutral by a partly filled plane, or with a warning of a field, did no better than predicting no change, and those with a gap of over 6 eV were about 1.2 eV off. The work and the dipole are unchecked. About a fifth of the library was added after this comparison: most of its magnets, ordered alloys and semimetals, every crystal of over 24 atoms, and those with Pr, Nd or a noble gas.", "properties": {"valence offset": {"bar": "missed, with a mean error in a change of 0.92 eV, against a bar of 0.35 and 1.76 for predicting no change", "least_change_taken_as_resolved": "0.95 eV"}, "conduction offset": {"bar": "missed, with a mean error in a change of 0.70 eV, against a bar of 0.35 and 1.42 for predicting no change", "least_change_taken_as_resolved": "0.95 eV"}}}, "known_limit": "Our DFT code often warns that a k-mesh, which is shifted off Γ, lacks the crystal's symmetry. For 107 bulk crystals with that warning, the HSE06 gaps were within 0.1 eV of VASP's. Its effect on the slabs is untested.", "warnings": ["Under this face, HfZrO₄'s ordered cell has planes with unlike shares of Hf and Zr, where a random alloy's are alike. So its bare levels and the values belong to this ordering and ending, and needn't be the alloy's.", "HfZrO₄ is a small ordered cell, which stands for a crystal whose mixed atoms are usually disordered. Its gap and band edges may differ from a random one's by a few tenths of an eV.", "Nothing tests how far the two crystals would react in time, or whether this interface could be grown. Other faces, endings or oxygen contents can give very different values."], "caution": "Some of these results are doubtful; see the notes after them.", "substrate": {"formula": "HfZrO4", "space_group": "P2_1", "lattice_lengths_A": [5.039, 5.06, 5.247], "face": "(001)", "cells_in_the_ending": 1, "outer_planes_before_relaxing": "O, O at 0.5 Å, Hf at 1.0 Å, Hf at 1.4 Å (the cut goes through a plane of O₂, and leaves it partly filled, with O)", "on_the_relaxed_bare_face": "each element's outermost atom lies at a depth of 0.0 Å for O, 0.9 Å for Hf and 3.5 Å for Zr", "hse06_gap_eV": 5.72, "r2scan_rvv10_gap_without_spin_orbit_coupling_eV": 4.6, "spin_orbit_coupling_included": true, "bare_ionisation_energy_eV": 8.74, "bare_electron_affinity_eV": 3.02}, "film": {"formula": "Ba2HfS4", "space_group": "I4/mmm", "lattice_lengths_A": [4.922, 4.922, 15.737], "face": "(001)", "cells_in_the_ending": 1, "outer_planes_before_relaxing": "S, Ba at 0.3 Å, HfS₂ at 2.6 Å", "on_the_relaxed_bare_face": "each element's outermost atom lies at a depth of 0.0 Å for S, 0.4 Å for Ba and 2.5 Å for Hf", "note": "The lattice lengths are the unstrained crystal's, and the bare levels the strained film's.", "hse06_gap_eV": 1.62, "r2scan_rvv10_gap_without_spin_orbit_coupling_eV": 1.15, "spin_orbit_coupling_included": true, "bare_ionisation_energy_eV": 5.01, "bare_electron_affinity_eV": 3.39}, "fit": "1 cell of Ba₂HfS₄(001) on 1 of HfZrO₄(001), with [100] along [100], in 25.5 Å² and 69 atoms; the film is strained by +2.8% and +2.4% in the plane and −1.2% along its normal", "values": {"valence_offset_eV": 2.09, "conduction_offset_eV": -2.0, "work_of_separation_J_per_m2": 1.01, "shortest_distance_across_A": 2.63, "interface_dipole_eV": -1.64, "alignment": "straddling (type I), with the lower conduction edge in Ba₂HfS₄ and the higher valence edge in Ba₂HfS₄"}, "standard_errors": {}, "definitions": {"valence_offset_eV": "The film's valence edge less the substrate's.", "conduction_offset_eV": "The film's conduction edge less the substrate's.", "work_of_separation_J_per_m2": "The energy to part the interface into two relaxed slabs, with the film still strained.", "shortest_distance_across_A": "The shortest distance between an atom of the substrate and one of the film.", "interface_dipole_eV": "How far joining raises the film's levels against the substrate's, from where a common vacuum level puts them."}, "search": ["the learned potential PET-MAD, with D3's dispersion, relaxed 32 placings of 2 pairs of endings, and has a work of separation of 1.04 J/m² for this one", "HfZrO₄ ends, before relaxing and in one cell of its face, in O, O at 0.5 Å, Hf at 1.0 Å, Hf at 1.4 Å (the cut goes through a plane of O₂, and leaves it partly filled, with O)", "Ba₂HfS₄ ends, before relaxing and in one cell of its face, in S, Ba at 0.3 Å, HfS₂ at 2.6 Å", "HfZrO₄'s indices are on its ordered cell's axes, and its (001) is the (100) face of its parent ferroelectric hafnia"], "other_endings": ["in the same DFT with HfZrO₄ ending in O, O at 0.5 Å, Zr at 1.1 Å, Zr at 1.4 Å (the cut goes through a plane of O₂, and leaves it partly filled, with O), which ranks 0.09 J/m² behind: valence offset +2.06 eV, conduction offset −2.03 eV, dipole −1.51 eV and work of separation 0.91 J/m², with a bare ionisation energy of 8.58 eV for HfZrO₄ and S–Zr nearest across (its joined cell's furthest atom, of O, moved 0.67 Å)"], "bonding": "shortest distance across 2.63 Å (S–Hf, the film's atom first); contacts within 1.17 times their covalent radii and 0.7 Å of both atoms' shortest: S–Hf 3.9 per nm² at 2.63 Å, Ba–O 7.8 per nm² at 2.80–2.90 Å", "structure": {"cell_A": [[5.039, 0.0, 0.0], [0.0, 5.06, 0.0], [0.0, 0.0, 57.6]], "symbols": "O O Zr Zr O O O O Hf Hf O O O O Zr Zr O O O O Hf Hf O O O O Zr Zr O O O O Hf Hf O O O O Zr Zr O O O O Hf Hf O O S Ba Hf S S Ba S S Ba Hf S S Ba S S Ba Hf S S Ba S", "substrate_atoms": 48, "positions_from_the_learned_potential_A": [[5.01, 1.25, 7.18], [2.55, 3.94, 7.35], [3.82, 2.53, 8.13], [1.22, 0.05, 8.28], [2.29, 1.61, 8.99], [4.96, 3.79, 9.26], [4.92, 1.27, 9.78], [2.31, 4.19, 10.1], [1.2, 2.53, 10.71], [3.86, 0.02, 11.03], [2.83, 1.75, 11.61], [0.19, 3.79, 12.01], [0.18, 1.27, 12.33], [2.89, 4.36, 12.82], [3.86, 2.51, 13.35], [1.18, 5.04, 13.68], [2.14, 1.83, 14.21], [4.84, 3.78, 14.75], [4.83, 1.25, 14.92], [2.17, 4.34, 15.45], [1.16, 2.52, 15.97], [3.87, 5.05, 16.3], [2.86, 1.8, 16.83], [0.2, 3.78, 17.35], [0.19, 1.25, 17.52], [2.9, 4.36, 18.06], [3.86, 2.51, 18.59], [1.18, 5.04, 18.92], [2.14, 1.83, 19.46], [4.84, 3.78, 20.0], [4.83, 1.25, 20.17], [2.17, 4.34, 20.69], [1.16, 2.52, 21.22], [3.87, 5.05, 21.55], [2.86, 1.8, 22.07], [0.17, 3.79, 22.53], [0.17, 1.23, 22.92], [2.85, 4.3, 23.32], [3.81, 2.55, 23.84], [1.19, 5.0, 24.23], [2.31, 1.61, 24.81], [0.11, 3.49, 25.04], [5.02, 0.93, 25.94], [2.51, 4.1, 26.08], [1.3, 2.48, 26.5], [3.84, 4.99, 27.23], [2.49, 1.45, 27.7], [0.12, 3.47, 27.77], [3.84, 5.05, 50.42], [1.34, 2.53, 49.97], [3.85, 5.06, 47.93], [3.85, 2.53, 47.9], [1.33, 5.06, 47.89], [1.33, 2.53, 45.71], [3.85, 5.06, 45.36], [1.33, 2.53, 42.65], [3.85, 5.06, 42.3], [1.33, 2.53, 40.12], [1.33, 5.06, 40.12], [3.85, 2.53, 40.12], [3.85, 5.06, 37.94], [1.33, 2.53, 37.59], [3.85, 5.06, 34.87], [1.33, 2.53, 34.53], [3.84, 5.05, 32.36], [3.85, 2.52, 32.37], [1.33, 5.05, 32.36], [1.3, 2.51, 30.1], [3.86, 0.01, 29.87]], "relaxed_positions_A": [[5.01, 1.25, 7.18], [2.55, 3.94, 7.35], [3.82, 2.53, 8.13], [1.22, 0.05, 8.28], [2.29, 1.61, 8.99], [4.96, 3.79, 9.26], [4.92, 1.27, 9.78], [2.31, 4.19, 10.1], [1.2, 2.53, 10.71], [3.86, 0.02, 11.03], [2.83, 1.75, 11.61], [0.19, 3.79, 12.01], [0.18, 1.27, 12.33], [2.89, 4.36, 12.82], [3.86, 2.51, 13.35], [1.18, 5.04, 13.68], [2.14, 1.83, 14.21], [4.84, 3.78, 14.75], [4.83, 1.25, 14.92], [2.17, 4.34, 15.45], [1.16, 2.52, 15.97], [3.87, 5.05, 16.3], [2.86, 1.8, 16.83], [0.2, 3.78, 17.35], [0.19, 1.25, 17.52], [2.9, 4.36, 18.06], [3.86, 2.51, 18.59], [1.18, 5.04, 18.92], [2.14, 1.83, 19.46], [4.84, 3.78, 20.0], [4.83, 1.25, 20.17], [2.17, 4.34, 20.69], [1.16, 2.52, 21.22], [3.87, 5.05, 21.55], [2.86, 1.8, 22.07], [0.18, 3.79, 22.52], [0.17, 1.23, 22.91], [2.86, 4.3, 23.31], [3.83, 2.55, 23.85], [1.21, 5.01, 24.24], [2.31, 1.63, 24.8], [0.12, 3.51, 25.04], [5.02, 0.95, 25.93], [2.51, 4.11, 26.07], [1.3, 2.5, 26.5], [3.84, 5.01, 27.23], [2.49, 1.46, 27.68], [0.12, 3.48, 27.76], [3.84, 5.06, 50.44], [1.34, 2.53, 49.99], [3.85, 5.06, 47.95], [3.86, 2.53, 47.91], [1.33, 5.06, 47.91], [1.33, 2.53, 45.73], [3.85, 5.07, 45.38], [1.33, 2.54, 42.67], [3.85, 5.06, 42.32], [1.33, 2.54, 40.14], [1.33, 5.07, 40.14], [3.85, 2.53, 40.14], [3.85, 5.06, 37.95], [1.33, 2.54, 37.61], [3.85, 5.07, 34.89], [1.33, 2.53, 34.55], [3.84, 5.06, 32.39], [3.85, 2.53, 32.38], [1.33, 5.06, 32.36], [1.31, 2.52, 30.11], [3.85, 0.03, 29.86]], "largest_force_eV_per_A": 0.014}, "notes_on_the_results": {"warnings": ["HfZrO₄'s bare levels, and so the dipole, are those of its partly filled plane, and may be far from a real surface's. So may the line-up, where the crystals hardly bond.", "In the slab of Ba₂HfS₄, the elements' potentials have shifted from the bulk's by amounts that differ by 0.30 eV, and their mean places its edges."]}, "run_times": ["structure search with the learned potential PET-MAD and D3 (69 atoms): 163 s on 16 vCPUs (AMD EPYC).", "r²SCAN+rVV10 potentials and edges of a bulk crystal in our DFT code, 2 runs (7 to 12 atoms): 9 to 10 s each on 16 vCPUs (AMD EPYC).", "HSE06 band edges of a bulk crystal in our DFT code, 2 runs (7 to 12 atoms): 9 to 15 s each on 16 vCPUs (AMD EPYC, Intel Xeon).", "r²SCAN+rVV10 relaxation of a slab in our DFT code, 5 runs (21 to 69 atoms): 35 to 976 s each on 16 vCPUs (AMD EPYC, Intel Xeon).", "r²SCAN+rVV10 single point of a slab in our DFT code, 5 runs (21 to 69 atoms): 16 to 64 s each on 16 vCPUs (AMD EPYC)."]}